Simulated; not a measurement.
{"material": "I4/mmm Ba₄As₂O(001) on Fm-3m MgSe(100)", "family": "junctions of semiconductors and insulators", "design": {"substrate": "MgSe", "film": "Ba4As2O", "fit": 1}, "method": "One abrupt interface between two stoichiometric slabs in vacuum, at 0 K, with the film strained to the substrate. Indices are on the axes of each space group's standard setting. Each crystal was relaxed beforehand in r²SCAN+rVV10 in VASP. The learned potential PET-MAD ranked its faces and endings, and with D3 chose the arrangement, and but for magnetic metals and some other magnets set the film's thinning and inner displacements and each slab's far face, which DFT holds as they are. r²SCAN+rVV10 in our DFT code (PAW, 480 eV, dipole correction) relaxed up to 6 Å on each side of the interface, and the same atoms of each slab alone, for up to three pairs of endings. The values are those of the pair with the highest work of separation less the cost of its two cuts, which is the potential's less what the bare slabs gain in DFT. Band edges are those of the unstrained bulk crystals in HSE06, plus any spin–orbit shift from r²SCAN in VASP, lined up by the atoms' potentials in each slab's middle, and followed to the interface along any field there.", "check_against_measurements": {"summary": "The valence offsets were compared with published measurements on 103 pairs, whatever face was measured, and the conduction offsets on 40, many of them derived from measured gaps. They were 0.91 and 0.93 eV off (root mean square). Half of the valence offsets were within 0.38 eV, but 19 missed by over 1 eV, and the worst by 3.9 eV. Sorted afterwards, those with a face that is said to be made neutral by a partly filled plane, or with a warning of a field, did no better than predicting no change, and those with a gap of over 6 eV were about 1.2 eV off. The work and the dipole are unchecked. About a fifth of the library was added after this comparison: most of its magnets, ordered alloys and semimetals, every crystal of over 24 atoms, and those with Pr, Nd or a noble gas.", "properties": {"valence offset": {"bar": "missed, with a mean error in a change of 0.92 eV, against a bar of 0.35 and 1.76 for predicting no change", "least_change_taken_as_resolved": "0.95 eV"}, "conduction offset": {"bar": "missed, with a mean error in a change of 0.70 eV, against a bar of 0.35 and 1.42 for predicting no change", "least_change_taken_as_resolved": "0.95 eV"}}}, "known_limit": "Our DFT code often warns that a k-mesh, which is shifted off Γ, lacks the crystal's symmetry. For 107 bulk crystals with that warning, the HSE06 gaps were within 0.1 eV of VASP's. Its effect on the slabs is untested.", "warnings": ["Nothing tests how far the two crystals would react in time, or whether this interface could be grown. Other faces, endings or oxygen contents can give very different values."], "caution": "Some of these results are doubtful; see the notes after them.", "substrate": {"formula": "MgSe", "space_group": "Fm-3m", "lattice_lengths_A": [5.451, 5.451, 5.451], "face": "(100)", "cells_in_the_ending": 1, "outer_planes_before_relaxing": "MgSe, MgSe at 2.7 Å", "on_the_relaxed_bare_face": "each element's outermost atom lies at a depth of 0.0 Å for Se and 0.2 Å for Mg", "hse06_gap_eV": 2.54, "r2scan_rvv10_gap_without_spin_orbit_coupling_eV": 2.47, "spin_orbit_coupling_included": true, "bare_ionisation_energy_eV": 5.5, "bare_electron_affinity_eV": 2.97}, "film": {"formula": "Ba4As2O", "space_group": "I4/mmm", "lattice_lengths_A": [5.136, 5.136, 17.242], "face": "(001)", "cells_in_the_ending": 1, "outer_planes_before_relaxing": "Ba, As at 0.7 Å", "on_the_relaxed_bare_face": "each element's outermost atom lies at a depth of 0.0 Å for Ba, 0.7 Å for As and 2.5 Å for O", "note": "The lattice lengths are the unstrained crystal's, and the bare levels the strained film's.", "hse06_gap_eV": 1.13, "r2scan_rvv10_gap_without_spin_orbit_coupling_eV": 0.94, "spin_orbit_coupling_included": true, "bare_ionisation_energy_eV": 3.33, "bare_electron_affinity_eV": 2.2}, "fit": "5 cells of Ba₄As₂O(001) on 9 of MgSe(100), with [120] along [011], in 133.7 Å² and 231 atoms; the film is strained by +0.7% and +0.7% in the plane and −0.2% along its normal", "values": {"valence_offset_eV": 1.05, "conduction_offset_eV": -0.36, "work_of_separation_J_per_m2": 0.5, "shortest_distance_across_A": 2.59, "interface_dipole_eV": -1.12, "alignment": "straddling (type I), with the lower conduction edge in Ba₄As₂O and the higher valence edge in Ba₄As₂O"}, "standard_errors": {}, "definitions": {"valence_offset_eV": "The film's valence edge less the substrate's.", "conduction_offset_eV": "The film's conduction edge less the substrate's.", "work_of_separation_J_per_m2": "The energy to part the interface into two relaxed slabs, with the film still strained.", "shortest_distance_across_A": "The shortest distance between an atom of the substrate and one of the film.", "interface_dipole_eV": "How far joining raises the film's levels against the substrate's, from where a common vacuum level puts them."}, "search": ["the learned potential PET-MAD, with D3's dispersion, relaxed 32 placings, and has a work of separation of 0.55 J/m² for this one", "MgSe ends, before relaxing and in one cell of its face, in MgSe, MgSe at 2.7 Å", "Ba₄As₂O ends, before relaxing and in one cell of its face, in Ba, As at 0.7 Å"], "other_endings": [], "bonding": "shortest distance across 2.59 Å (As–Mg, the film's atom first); contacts within 1.17 times their covalent radii and 0.7 Å of both atoms' shortest: As–Mg 1.5 per nm² at 2.59–2.60 Å, Ba–Se 5.2 per nm² at 3.28–3.80 Å, Ba–Mg 3.7 per nm² at 3.59–3.97 Å", "structure": {"cell_A": [[11.563, 0.0, 0.0], [0.0, 11.563, 0.0], [0.0, 0.0, 57.6]], "symbols": "Mg Se Mg Se Mg Se Mg Se Mg Se Mg Se Mg Se Mg Se Mg Se Mg Se Mg Se Mg Se Mg Se Mg Se Mg Se Mg Se Mg Se Mg Se Mg Se Mg Se Mg Se Mg Se Mg Se Mg Se Mg Se Mg Se Mg Se Mg Se Mg Se Mg Se Mg Se Mg Se Mg Se Mg Se Mg Se Mg Se Mg Se Mg Se Mg Se Mg Se Mg Se Mg Se Mg Se Mg Se Mg Se Mg Se Mg Se Mg Se Mg Se Mg Se Mg Se Mg Se Mg Se Mg Se Mg Se Mg Se Mg Se Mg Se Mg Se Mg Se Mg Se Mg Se Mg Se Ba As Ba Ba O As Ba Ba As Ba Ba O As Ba Ba As Ba Ba O As Ba Ba As Ba Ba O As Ba Ba As Ba Ba O As Ba Ba As Ba Ba O As Ba Ba As Ba Ba O As Ba Ba As Ba Ba O As Ba Ba As Ba Ba O As Ba Ba As Ba Ba O As Ba Ba As Ba Ba O As Ba Ba As Ba Ba O As Ba Ba As Ba Ba O As Ba Ba As Ba Ba O As Ba Ba As Ba Ba O As Ba", "substrate_atoms": 126, "positions_from_the_learned_potential_A": [[0.01, 3.85, 7.5], [1.93, 1.92, 7.29], [1.93, 1.93, 10.02], [11.56, 3.85, 10.13], [0.0, 3.85, 12.82], [1.93, 1.93, 12.82], [1.93, 1.93, 15.54], [0.0, 3.85, 15.54], [0.0, 3.85, 18.27], [1.93, 1.93, 18.27], [1.86, 1.9, 21.02], [11.54, 3.87, 21.0], [0.46, 11.42, 24.91], [1.98, 1.9, 23.91], [0.01, 7.71, 7.5], [1.93, 5.77, 7.29], [1.93, 5.78, 10.02], [11.56, 7.71, 10.13], [0.0, 7.71, 12.82], [1.93, 5.78, 12.82], [1.93, 5.78, 15.54], [0.0, 7.71, 15.54], [0.0, 7.71, 18.27], [1.93, 5.78, 18.27], [1.98, 5.78, 20.99], [0.02, 7.7, 20.93], [11.31, 3.9, 23.57], [1.74, 5.58, 23.92], [0.01, 11.56, 7.5], [1.93, 9.63, 7.29], [1.93, 9.64, 10.02], [11.56, 11.56, 10.13], [0.0, 11.56, 12.82], [1.93, 9.64, 12.82], [1.93, 9.64, 15.54], [0.0, 11.56, 15.54], [0.0, 11.56, 18.27], [1.93, 9.64, 18.27], [1.95, 9.63, 20.99], [0.04, 11.55, 21.0], [0.06, 7.74, 23.43], [2.09, 9.48, 24.04], [3.86, 3.85, 7.5], [5.79, 1.92, 7.29], [5.78, 1.93, 10.02], [3.85, 3.85, 10.13], [3.85, 3.85, 12.82], [5.78, 1.93, 12.82], [5.78, 1.93, 15.54], [3.85, 3.85, 15.54], [3.85, 3.85, 18.27], [5.78, 1.93, 18.27], [5.81, 1.93, 21.01], [3.83, 3.83, 20.99], [3.86, 0.02, 23.44], [5.8, 1.88, 23.79], [3.86, 7.71, 7.5], [5.79, 5.77, 7.29], [5.78, 5.78, 10.02], [3.85, 7.71, 10.13], [3.85, 7.71, 12.82], [5.78, 5.78, 12.82], [5.78, 5.78, 15.54], [3.85, 7.71, 15.54], [3.85, 7.71, 18.27], [5.78, 5.78, 18.27], [5.72, 5.85, 21.02], [3.82, 7.7, 21.0], [3.94, 3.77, 23.56], [5.71, 5.79, 23.91], [3.86, 11.56, 7.5], [5.79, 9.63, 7.29], [5.78, 9.64, 10.02], [3.85, 11.56, 10.13], [3.85, 11.56, 12.82], [5.78, 9.64, 12.82], [5.78, 9.64, 15.54], [3.85, 11.56, 15.54], [3.85, 11.56, 18.27], [5.78, 9.64, 18.27], [5.72, 9.57, 21.04], [3.86, 11.56, 20.93], [3.42, 7.27, 24.96], [5.85, 9.73, 23.85], [7.71, 3.85, 7.5], [9.64, 1.92, 7.29], [9.64, 1.93, 10.02], [7.71, 3.85, 10.13], [7.71, 3.85, 12.82], [9.64, 1.93, 12.82], [9.64, 1.93, 15.54], [7.71, 3.85, 15.54], [7.71, 3.85, 18.27], [9.64, 1.93, 18.27], [9.69, 1.87, 21.01], [7.69, 3.89, 20.99], [7.74, 11.51, 23.5], [9.55, 1.99, 23.88], [7.71, 7.71, 7.5], [9.64, 5.77, 7.29], [9.64, 5.78, 10.02], [7.71, 7.71, 10.13], [7.71, 7.71, 12.82], [9.64, 5.78, 12.82], [9.64, 5.78, 15.54], [7.71, 7.71, 15.54], [7.71, 7.71, 18.27], [9.64, 5.78, 18.27], [9.58, 5.82, 21.01], [7.71, 7.76, 21.02], [7.65, 3.86, 23.57], [9.55, 5.93, 23.87], [7.71, 11.56, 7.5], [9.64, 9.63, 7.29], [9.64, 9.64, 10.02], [7.71, 11.56, 10.13], [7.71, 11.56, 12.82], [9.64, 9.64, 12.82], [9.64, 9.64, 15.54], [7.71, 11.56, 15.54], [7.71, 11.56, 18.27], [9.64, 9.64, 18.27], [9.72, 9.71, 21.01], [7.74, 11.56, 20.95], [7.74, 7.91, 23.63], [9.79, 9.69, 23.94], [11.14, 8.17, 50.31], [9.99, 4.69, 49.59], [8.83, 7.0, 47.36], [0.74, 5.85, 47.35], [11.15, 8.16, 47.75], [9.99, 4.69, 44.88], [11.14, 8.16, 44.2], [9.99, 4.69, 41.62], [11.15, 8.16, 40.94], [0.74, 5.85, 38.61], [8.83, 7.01, 38.61], [9.99, 4.69, 38.61], [11.15, 8.16, 36.28], [9.99, 4.69, 35.6], [11.15, 8.16, 33.02], [9.99, 4.69, 32.34], [8.84, 6.98, 30.06], [0.77, 5.9, 29.82], [11.13, 8.15, 29.46], [9.96, 4.66, 27.77], [10.61, 8.02, 26.84], [1.89, 3.55, 50.31], [0.74, 0.06, 49.59], [11.15, 2.38, 47.36], [3.05, 1.23, 47.35], [1.9, 3.54, 47.75], [0.74, 0.07, 44.88], [1.89, 3.54, 44.2], [0.74, 0.07, 41.62], [1.9, 3.54, 40.94], [3.05, 1.22, 38.61], [11.15, 2.38, 38.61], [0.74, 0.07, 38.61], [1.89, 3.54, 36.28], [0.74, 0.07, 35.6], [1.89, 3.54, 33.02], [0.74, 0.07, 32.34], [11.14, 2.41, 29.98], [3.07, 1.23, 29.76], [1.89, 3.56, 29.54], [0.52, 0.18, 27.52], [1.74, 3.56, 26.87], [6.51, 5.86, 50.31], [5.37, 2.37, 49.59], [4.21, 4.69, 47.36], [7.68, 3.54, 47.35], [6.52, 5.85, 47.75], [5.36, 2.38, 44.88], [6.52, 5.85, 44.2], [5.36, 2.38, 41.62], [6.52, 5.85, 40.94], [7.68, 3.54, 38.61], [4.21, 4.69, 38.61], [5.36, 2.38, 38.61], [6.52, 5.85, 36.28], [5.36, 2.38, 35.6], [6.52, 5.85, 33.02], [5.36, 2.38, 32.34], [4.23, 4.65, 29.88], [7.66, 3.53, 30.04], [6.53, 5.86, 29.87], [5.47, 2.37, 27.8], [6.63, 5.81, 27.03], [8.83, 1.24, 50.31], [7.68, 9.31, 49.59], [6.52, 0.07, 47.36], [9.99, 10.48, 47.35], [8.84, 1.23, 47.75], [7.68, 9.32, 44.88], [8.83, 1.22, 44.2], [7.68, 9.32, 41.62], [8.83, 1.22, 40.94], [9.99, 10.47, 38.61], [6.52, 0.07, 38.61], [7.68, 9.32, 38.61], [8.83, 1.22, 36.28], [7.68, 9.32, 35.6], [8.83, 1.22, 33.02], [7.68, 9.32, 32.34], [6.54, 0.06, 30.0], [9.98, 10.47, 29.87], [8.85, 1.22, 29.89], [7.64, 9.2, 27.77], [8.78, 1.49, 26.98], [4.2, 10.49, 50.31], [3.05, 7.0, 49.59], [1.9, 9.32, 47.36], [5.36, 8.17, 47.35], [4.21, 10.48, 47.75], [3.05, 7.01, 44.88], [4.21, 10.48, 44.2], [3.05, 7.01, 41.62], [4.21, 10.47, 40.94], [5.36, 8.16, 38.61], [1.9, 9.32, 38.61], [3.05, 7.01, 38.61], [4.21, 10.48, 36.28], [3.05, 7.01, 35.6], [4.21, 10.47, 33.02], [3.05, 7.01, 32.34], [1.88, 9.36, 29.53], [5.35, 8.16, 29.99], [4.22, 10.49, 29.54], [3.29, 7.02, 27.54], [4.7, 10.49, 26.87]], "relaxed_positions_A": [[0.01, 3.85, 7.5], [1.93, 1.92, 7.29], [1.93, 1.93, 10.02], [11.56, 3.85, 10.13], [0.0, 3.85, 12.82], [1.93, 1.93, 12.82], [1.93, 1.93, 15.54], [0.0, 3.85, 15.54], [0.0, 3.85, 18.27], [1.93, 1.93, 18.27], [1.86, 1.9, 21.05], [11.53, 3.87, 21.01], [0.52, 11.39, 24.96], [1.96, 1.89, 23.89], [0.01, 7.71, 7.5], [1.93, 5.77, 7.29], [1.93, 5.78, 10.02], [11.56, 7.71, 10.13], [0.0, 7.71, 12.82], [1.93, 5.78, 12.82], [1.93, 5.78, 15.54], [0.0, 7.71, 15.54], [0.0, 7.71, 18.27], [1.93, 5.78, 18.27], [1.98, 5.79, 21.02], [0.02, 7.7, 20.93], [11.33, 3.86, 23.59], [1.75, 5.57, 23.88], [0.01, 11.56, 7.5], [1.93, 9.63, 7.29], [1.93, 9.64, 10.02], [11.56, 11.56, 10.13], [0.0, 11.56, 12.82], [1.93, 9.64, 12.82], [1.93, 9.64, 15.54], [0.0, 11.56, 15.54], [0.0, 11.56, 18.27], [1.93, 9.64, 18.27], [1.95, 9.63, 21.03], [0.04, 11.55, 20.99], [0.05, 7.73, 23.42], [2.1, 9.47, 24.02], [3.86, 3.85, 7.5], [5.79, 1.92, 7.29], [5.78, 1.93, 10.02], [3.85, 3.85, 10.13], [3.85, 3.85, 12.82], [5.78, 1.93, 12.82], [5.78, 1.93, 15.54], [3.85, 3.85, 15.54], [3.85, 3.85, 18.27], [5.78, 1.93, 18.27], [5.81, 1.93, 21.03], [3.83, 3.84, 20.98], [3.88, 0.02, 23.44], [5.78, 1.9, 23.76], [3.86, 7.71, 7.5], [5.79, 5.77, 7.29], [5.78, 5.78, 10.02], [3.85, 7.71, 10.13], [3.85, 7.71, 12.82], [5.78, 5.78, 12.82], [5.78, 5.78, 15.54], [3.85, 7.71, 15.54], [3.85, 7.71, 18.27], [5.78, 5.78, 18.27], [5.73, 5.86, 21.06], [3.83, 7.7, 20.99], [3.93, 3.78, 23.55], [5.72, 5.8, 23.91], [3.86, 11.56, 7.5], [5.79, 9.63, 7.29], [5.78, 9.64, 10.02], [3.85, 11.56, 10.13], [3.85, 11.56, 12.82], [5.78, 9.64, 12.82], [5.78, 9.64, 15.54], [3.85, 11.56, 15.54], [3.85, 11.56, 18.27], [5.78, 9.64, 18.27], [5.72, 9.59, 21.07], [3.85, 11.56, 20.93], [3.4, 7.25, 24.99], [5.86, 9.76, 23.84], [7.71, 3.85, 7.5], [9.64, 1.92, 7.29], [9.64, 1.93, 10.02], [7.71, 3.85, 10.13], [7.71, 3.85, 12.82], [9.64, 1.93, 12.82], [9.64, 1.93, 15.54], [7.71, 3.85, 15.54], [7.71, 3.85, 18.27], [9.64, 1.93, 18.27], [9.68, 1.87, 21.04], [7.69, 3.9, 20.98], [7.75, 11.53, 23.51], [9.51, 2.01, 23.88], [7.71, 7.71, 7.5], [9.64, 5.77, 7.29], [9.64, 5.78, 10.02], [7.71, 7.71, 10.13], [7.71, 7.71, 12.82], [9.64, 5.78, 12.82], [9.64, 5.78, 15.54], [7.71, 7.71, 15.54], [7.71, 7.71, 18.27], [9.64, 5.78, 18.27], [9.59, 5.82, 21.04], [7.72, 7.76, 21.03], [7.65, 3.88, 23.57], [9.57, 5.93, 23.86], [7.71, 11.56, 7.5], [9.64, 9.63, 7.29], [9.64, 9.64, 10.02], [7.71, 11.56, 10.13], [7.71, 11.56, 12.82], [9.64, 9.64, 12.82], [9.64, 9.64, 15.54], [7.71, 11.56, 15.54], [7.71, 11.56, 18.27], [9.64, 9.64, 18.27], [9.72, 9.7, 21.06], [7.73, 11.56, 20.95], [7.73, 7.9, 23.65], [9.79, 9.69, 23.92], [11.14, 8.15, 50.31], [10.0, 4.66, 49.58], [8.84, 6.98, 47.35], [0.74, 5.83, 47.35], [11.15, 8.14, 47.75], [9.99, 4.67, 44.88], [11.15, 8.14, 44.19], [9.99, 4.67, 41.62], [11.15, 8.14, 40.93], [0.74, 5.83, 38.6], [8.84, 6.98, 38.6], [10.0, 4.67, 38.6], [11.15, 8.14, 36.28], [9.99, 4.67, 35.59], [11.15, 8.14, 33.02], [9.99, 4.67, 32.33], [8.84, 6.96, 30.05], [0.75, 5.86, 29.84], [11.13, 8.13, 29.49], [9.96, 4.65, 27.78], [10.62, 8.0, 26.87], [1.89, 3.53, 50.31], [0.75, 0.04, 49.58], [11.15, 2.36, 47.35], [3.06, 1.2, 47.35], [1.9, 3.52, 47.75], [0.74, 0.05, 44.88], [1.9, 3.51, 44.19], [0.74, 0.05, 41.62], [1.9, 3.51, 40.93], [3.06, 1.2, 38.6], [11.15, 2.36, 38.6], [0.74, 0.05, 38.6], [1.9, 3.52, 36.28], [0.74, 0.05, 35.59], [1.9, 3.51, 33.02], [0.74, 0.04, 32.33], [11.15, 2.38, 29.99], [3.08, 1.21, 29.81], [1.89, 3.53, 29.57], [0.54, 0.16, 27.54], [1.83, 3.53, 26.91], [6.52, 5.84, 50.31], [5.37, 2.35, 49.58], [4.21, 4.67, 47.35], [7.68, 3.52, 47.35], [6.53, 5.83, 47.75], [5.37, 2.36, 44.88], [6.52, 5.83, 44.19], [5.37, 2.36, 41.62], [6.53, 5.83, 40.93], [7.68, 3.51, 38.6], [4.21, 4.67, 38.6], [5.37, 2.36, 38.6], [6.53, 5.83, 36.28], [5.37, 2.36, 35.59], [6.52, 5.83, 33.02], [5.37, 2.36, 32.33], [4.22, 4.64, 29.92], [7.68, 3.51, 30.04], [6.52, 5.84, 29.87], [5.44, 2.38, 27.8], [6.59, 5.77, 27.08], [8.83, 1.21, 50.31], [7.68, 9.29, 49.58], [6.53, 0.04, 47.35], [9.99, 10.46, 47.35], [8.84, 1.2, 47.75], [7.68, 9.3, 44.88], [8.84, 1.2, 44.19], [7.68, 9.3, 41.62], [8.84, 1.2, 40.93], [10.0, 10.45, 38.6], [6.53, 0.05, 38.6], [7.68, 9.3, 38.6], [8.84, 1.2, 36.28], [7.68, 9.3, 35.59], [8.84, 1.2, 33.02], [7.68, 9.3, 32.33], [6.54, 0.06, 29.98], [9.96, 10.43, 29.89], [8.85, 1.21, 29.81], [7.65, 9.19, 27.76], [8.82, 1.45, 27.03], [4.21, 10.46, 50.31], [3.06, 6.98, 49.58], [1.9, 9.29, 47.35], [5.37, 8.14, 47.35], [4.22, 10.46, 47.75], [3.06, 6.98, 44.88], [4.21, 10.45, 44.19], [3.06, 6.98, 41.62], [4.21, 10.45, 40.93], [5.37, 8.14, 38.6], [1.9, 9.3, 38.6], [3.06, 6.98, 38.6], [4.21, 10.45, 36.28], [3.06, 6.98, 35.59], [4.21, 10.45, 33.02], [3.06, 6.98, 32.33], [1.87, 9.33, 29.56], [5.36, 8.16, 30.01], [4.22, 10.46, 29.55], [3.28, 6.98, 27.56], [4.67, 10.46, 26.9]], "largest_force_eV_per_A": 0.065}, "notes_on_the_results": {"warnings": ["The joined cell has rearranged, moving an atom of Mg in MgSe by 1.4 Å, and another search could end elsewhere."]}, "run_times": ["structure search with the learned potential PET-MAD and D3 (231 atoms): 403 s on 16 vCPUs (AMD EPYC).", "r²SCAN+rVV10 potentials and edges of a bulk crystal in our DFT code, 2 runs (2 to 7 atoms): 5 to 6 s each on 16 vCPUs (AMD EPYC).", "HSE06 band edges of a bulk crystal in our DFT code, 2 runs (2 to 7 atoms): 6 to 10 s each on 16 vCPUs (AMD EPYC).", "r²SCAN+rVV10 relaxation of a slab in our DFT code, 3 runs (105 to 231 atoms): 182 to 1,568 s each on 16 vCPUs (Intel Xeon).", "r²SCAN+rVV10 single point of a slab in our DFT code, 3 runs (105 to 231 atoms): 140 to 839 s each on 16 vCPUs (Intel Xeon)."]}